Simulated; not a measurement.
{"formula": "Sc3Mg2In", "space_group": "P-3m1", "property": "orbital make-up of the electronic states", "method": {"name": "r²SCAN, with Löwdin's projections of the states", "program": "our DFT code", "known_error": "In our tests on 61 crystals, our DFT code and VASP agreed within 0.05 eV on a centre and 1 point on a share nine times in ten, but another choice of orbitals often changes a share by 10 to 60% of itself, and typically moves a centre by 0.1 eV, or by 0.3 for an early metal's d and 0.7 for a metal's p."}, "notes": ["Our DFT code projects the states on free atoms' orbitals, made orthogonal by Löwdin's method, and our own script averages over energy, so counts and shares are approximate.", "A shell's centre is the mean energy of the middle 80% of its filled states, over all its element's atoms, and its marks are the means around their 10% and 90% points. Its count includes its share of the bonds, so a formally empty shell has one too.", "Energies are from the Fermi level, and states are counted down to −17 eV. A shell may have gaps between its marks, so its centre is a mean and needn't be a level. Weight in a distant band can pull a mark far out, and the centre too.", "Densities of states are of both spins, and are converged to about 5%, except beside narrow peaks and in dips. Those at the Fermi level are averaged over about 0.1 eV, so beside a steep edge they take in its tail.", "The rest of the states lies in shells that aren't named, such as most elements' outer s, or in no orbital, as between the atoms. Most metals' empty p shells aren't projected on, so their neighbours' counts and shares take in part of that weight.", "The d shell of Sc is wide enough to take in part of the neighbours' states, so its weight in the filled states and at the Fermi level can be too high.", "These states are calculated without spin–orbit coupling, which would split In 5p."], "caution": "The crystal's structure or ground state is in some doubt; see the notes after the results.", "values": {"filled_shells": {"Sc 3d": {"electrons_per_atom": 2.0, "centre_eV": -1.1, "lower_mark_eV": -3.2, "upper_mark_eV": -0.2}, "In 5s": {"electrons_per_atom": 1.3, "centre_eV": -5.89, "lower_mark_eV": -7.0, "upper_mark_eV": -3.5}, "In 5p": {"electrons_per_atom": 3.2, "centre_eV": -2.11, "lower_mark_eV": -4.1, "upper_mark_eV": -0.9}}, "states_at_the_fermi_level_per_eV_per_atom": 0.78, "mean_states_per_eV_per_atom_in_ranges_from_the_fermi_level": {"−1.5 to 0 eV": 0.77, "−0.3 to 0 eV": 0.9, "0 to 0.3 eV": 0.73, "0 to 1.5 eV": 0.96}, "shares_at_the_fermi_level_percent": {"Sc 3d": 79, "In 5p": 4, "the rest": 16}, "states_at_the_fermi_level_per_eV_per_atom_of_its_element": {"Sc 3d": 1.24, "In 5s": 0.008, "In 5p": 0.2}}, "structure": {"cell": {"a": 5.041, "c": 6.185}, "sites": [["Sc", "1a", 0, 0, 0], ["Sc", "2d", "1/3", "2/3", 0.3343], ["Mg", "2d", "1/3", "2/3", 0.8443], ["In", "1b", 0, 0, 0.5]], "relaxed_in": "r²SCAN", "starting_structure": "a guess, made by putting other elements into another crystal's structure, and relaxing or resizing it with learned potentials"}, "ground_state": {"method": "r²SCAN", "program": "our DFT code", "energy_above_hull_meV_per_atom": 6, "magnetic_order": "antiferromagnetic", "kind_of_order_is_decided_in_this_method": false}, "notes_on_the_results": {"notes": ["Within 1.5 eV of the Fermi level the density of states, per eV and atom and averaged over about 0.1 eV, is highest (1.91) at the upper end of that range. Within 1.5 eV of the Fermi level it is lowest (0.47) at +0.45 eV.", "The remaining notes are on the crystal's structure and ground state.", "Learned potentials relaxed some other structures of this formula and put them higher, and DFT didn't calculate them, so one may still be lower.", "The magnetic order is undecided, since the lowest states are too close to rank with confidence. DFT often gives a metal weak moments that the real one lacks, so this one's may not be real.", "In its magnetic order, a distortion strains the crystal by up to 1.1%, which is averaged out in the structure that is given."]}, "run_times": {"this_property": ["Our DFT code, r²SCAN single point with density of states (12 atoms, 8×8×8 k-mesh, 15×15×15 k-mesh for the density of states, spin-polarised): 2.8 min on 16 vCPUs (AMD EPYC)."]}}